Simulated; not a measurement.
{"material": "P4/mbm Ta₃B₂(100) on F-43m ZnTe(110)", "family": "metals on semiconductors and insulators", "design": {"substrate": "ZnTe", "film": "Ta3B2", "fit": 1}, "method": "One abrupt interface between two stoichiometric slabs in vacuum, at 0 K, with the film strained to the substrate. Indices are on the axes of each space group's standard setting. Each crystal was relaxed beforehand in r²SCAN+rVV10 in VASP. The learned potential PET-MAD ranked its faces and endings, and with D3 chose the arrangement, and but for magnetic metals and some other magnets set the film's thinning and inner displacements and each slab's far face, which DFT holds as they are. r²SCAN+rVV10 in our DFT code (PAW, 480 eV, dipole correction) relaxed up to 6 Å on each side of the interface, and the same atoms of each slab alone, for up to three pairs of endings. The values are those of the pair with the highest work of separation less the cost of its two cuts, which is the potential's less what the bare slabs gain in DFT. Band edges are those of the unstrained bulk crystals in HSE06, plus any spin–orbit shift from r²SCAN in VASP, lined up by the atoms' potentials in each slab's middle, and followed to the interface along any field there.", "check_against_measurements": {"summary": "The barriers were compared with published measurements on 249 pairs, whatever face was measured and with a pair's two barriers related by its measured gap, and were 0.45 eV off for electrons and 0.53 for holes (root mean square), with the largest misses on wide gaps. Their differences between two substrates under one metal beat predicting none, though for electrons only narrowly without the gaps of over 5 eV, but those between two metals on one substrate didn't: they were 0.44 eV off against 0.38, though 70% of those measured at 0.2 eV or more had the right sign. The works were compared with those of 62 pairs, mostly from liquid drops on ceramics or glass and then raised by 28% (the median by which the solid metals' calculated surface energies exceed their liquids' measured surface tensions), and were 0.76 J/m² too high on average, most of all on nitrides, SiC and diamond, and their differences were worse than predicting none (1.04 against 0.54 J/m²). The dipole is unchecked. Where two metals' barriers were calculated to differ by 0.65 eV or more, the measured difference was typically a third of that, so a ranking of metals is the calculation's, and may not hold in real contacts. The 25 electron barriers that were calculated at 0.6 eV or less, with 1.5 eV or more for holes, were 0.5 eV too low on average. About a fifth of the library was added after this comparison: most of its magnets, ordered alloys and semimetals, every crystal of over 24 atoms, and those with Pr, Nd or a noble gas. Eleven electron barriers with those metals, seven of them Cr's, were then 0.77 eV off, or 0.43 without Cr on BN, which was 2.2 eV too low. Three more were stopped unfinished.", "properties": {"electron barrier": {"bar": "missed, with an error in a change of substrate of 0.63 eV, against a bar of 0.40 and 1.31 for predicting no change", "least_change_taken_as_resolved": "0.65 eV"}, "hole barrier": {"bar": "missed, with an error in a change of substrate of 0.80 eV, against a bar of 0.40 and 1.71 for predicting no change", "least_change_taken_as_resolved": "0.8 eV"}}, "failed": {"a barrier's change between two metals on one substrate": "an error of 0.44 eV, against a bar of 0.40 and 0.38 for predicting no change", "work of separation": "an error in a change of 1.04 J/m², against a bar of 0.45 and 0.54 for predicting no change"}}, "known_limit": "Against measurements of liquid metals on crystals with a gap, this method's works of separation did worse than predicting no change. They are those of ideal, clean faces, and can be many times the measured ones, above all on diamond, SiC and nitrides. Our DFT code often warns that a k-mesh, which is shifted off Γ, lacks the crystal's symmetry. For 107 bulk crystals with that warning, the HSE06 gaps were within 0.1 eV of VASP's. Its effect on the slabs is untested.", "warnings": ["Nothing tests how far the two crystals would react in time, or whether this interface could be grown. Other faces, endings or oxygen contents can give very different values."], "substrate": {"formula": "ZnTe", "space_group": "F-43m", "lattice_lengths_A": [6.085, 6.085, 6.085], "face": "(110)", "cells_in_the_ending": 1, "outer_planes_before_relaxing": "ZnTe, ZnTe at 2.2 Å", "on_the_relaxed_bare_face": "each element's outermost atom lies at a depth of 0.0 Å for Te and 0.7 Å for Zn", "hse06_gap_eV": 2.03, "r2scan_rvv10_gap_without_spin_orbit_coupling_eV": 1.83, "spin_orbit_coupling_included": true, "bare_ionisation_energy_eV": 5.37, "bare_electron_affinity_eV": 3.33}, "film": {"formula": "Ta3B2", "space_group": "P4/mbm", "lattice_lengths_A": [6.169, 6.169, 3.28], "face": "(100)", "cells_in_the_ending": 1, "outer_planes_before_relaxing": "Ta, B at 0.4 Å, Ta at 1.1 Å, B at 1.8 Å", "on_the_relaxed_bare_face": "each element's outermost atom lies at a depth of 0.0 Å for Ta and 0.5 Å for B", "note": "The lattice lengths are the unstrained crystal's, and the bare levels the strained film's.", "bare_work_function_eV": 4.21}, "fit": "4 cells of Ta₃B₂(100) on 3 of ZnTe(110), with [010] along [001], in 78.6 Å² and 134 atoms; the film is strained by −1.4% and −1.6% in the plane and +0.7% along its normal", "values": {"electron_barrier_eV": 0.71, "hole_barrier_eV": 1.32, "work_of_separation_J_per_m2": 2.14, "shortest_distance_across_A": 2.08, "interface_dipole_eV": 0.17}, "standard_errors": {}, "definitions": {"electron_barrier_eV": "The substrate's conduction edge less the Fermi level.", "hole_barrier_eV": "The Fermi level less the substrate's valence edge.", "work_of_separation_J_per_m2": "The energy to part the interface into two relaxed slabs, with the film still strained.", "shortest_distance_across_A": "The shortest distance between an atom of the substrate and one of the film.", "interface_dipole_eV": "How far joining raises the film's levels against the substrate's, from where a common vacuum level puts them."}, "search": ["the learned potential PET-MAD, with D3's dispersion, relaxed 48 placings of 3 pairs of endings, and has a work of separation of 2.27 J/m² for this one", "ZnTe ends, before relaxing and in one cell of its face, in ZnTe, ZnTe at 2.2 Å", "Ta₃B₂ ends, before relaxing and in one cell of its face, in Ta, B at 0.4 Å, Ta at 1.1 Å, B at 1.8 Å"], "other_endings": ["in the same DFT with Ta₃B₂ ending in Ta, B at 0.7 Å, Ta at 1.1 Å, Ta at 2.0 Å, which ranks 0.38 J/m² behind: electron barrier 1.45 eV, hole barrier 0.58 eV, dipole −1.18 eV and work of separation 2.02 J/m², with a bare work function of 3.60 eV for Ta₃B₂ and B–Zn nearest across (its joined cell's furthest atom, of Zn, moved 1.65 Å; less sure, for a rearranged joined cell)", "in the same DFT with Ta₃B₂ ending in B, Ta at 0.4 Å, Ta at 1.3 Å, B at 1.7 Å, which ranks 0.54 J/m² behind: electron barrier 1.11 eV, hole barrier 0.92 eV, dipole +0.19 eV and work of separation 1.85 J/m², with a bare work function of 4.64 eV for Ta₃B₂ and B–Zn nearest across (its joined cell's furthest atom, of Zn, moved 0.82 Å)"], "bonding": "shortest distance across 2.08 Å (B–Zn, the film's atom first); contacts within 1.17 times their covalent radii and 0.7 Å of both atoms' shortest: B–Zn 6.4 per nm² at 2.08–2.33 Å, Ta–Zn 7.6 per nm² at 2.71–2.80 Å, Ta–Te 11.5 per nm² at 2.78–3.19 Å", "structure": {"cell_A": [[0.0, 6.085, 0.0], [-12.909, 0.0, 0.0], [0.0, 0.0, 43.2]], "symbols": "Zn Te Zn Te Zn Te Zn Te Zn Te Zn Te Zn Te Zn Te Zn Te Zn Te Zn Te Zn Te Zn Te Zn Te Zn Te Zn Te Zn Te Zn Te Zn Te Zn Te Zn Te Zn Te Zn Te Zn Te Zn Te Zn Te Zn Te Ta B Ta B Ta Ta B Ta B Ta Ta B Ta B Ta Ta B Ta B Ta Ta B Ta B Ta Ta B Ta B Ta Ta B Ta B Ta Ta B Ta B Ta Ta B Ta B Ta Ta B Ta B Ta Ta B Ta B Ta Ta B Ta B Ta Ta B Ta B Ta Ta B Ta B Ta Ta B Ta B Ta Ta B Ta B Ta", "substrate_atoms": 54, "positions_from_the_learned_potential_A": [[-8.61, 5.62, 7.29], [-6.46, 4.4, 6.56], [-6.46, 3.06, 8.82], [-8.61, 1.53, 8.93], [-8.61, 6.07, 11.08], [-6.45, 4.55, 11.03], [-6.45, 3.04, 13.2], [-8.61, 1.52, 13.2], [-8.61, 0.0, 15.35], [-6.45, 4.56, 15.35], [-6.45, 3.04, 17.5], [-8.61, 1.52, 17.5], [-8.6, 6.04, 19.59], [-6.42, 4.58, 19.65], [-6.36, 3.09, 21.81], [-8.6, 1.72, 21.58], [-8.61, 0.78, 23.93], [-6.59, 5.0, 23.74], [-4.31, 5.62, 7.29], [-2.15, 4.4, 6.56], [-2.15, 3.06, 8.82], [-4.31, 1.53, 8.93], [-4.3, 6.07, 11.08], [-2.15, 4.55, 11.03], [-2.15, 3.04, 13.2], [-4.3, 1.52, 13.2], [-4.3, 0.0, 15.35], [-2.15, 4.56, 15.35], [-2.15, 3.04, 17.5], [-4.3, 1.52, 17.5], [-4.31, 0.04, 19.67], [-2.15, 4.61, 19.59], [-2.15, 2.74, 21.39], [-4.3, 1.43, 21.97], [-3.85, 0.36, 24.61], [-2.15, 4.42, 23.48], [-0.01, 5.62, 7.29], [-10.76, 4.4, 6.56], [-10.76, 3.06, 8.82], [-0.0, 1.53, 8.93], [-12.91, 6.07, 11.08], [-10.76, 4.55, 11.03], [-10.76, 3.04, 13.2], [0.0, 1.52, 13.2], [0.0, 0.0, 15.35], [-10.76, 4.56, 15.35], [-10.76, 3.04, 17.5], [0.0, 1.52, 17.5], [-12.89, 0.04, 19.67], [-10.79, 4.58, 19.66], [-10.84, 3.09, 21.81], [-12.9, 1.43, 21.97], [-0.44, 0.36, 24.61], [-10.62, 5.0, 23.74], [-0.54, 5.87, 36.64], [-11.83, 4.37, 36.14], [-11.83, 1.94, 35.85], [-11.83, 5.71, 34.95], [-0.53, 3.9, 34.54], [-0.53, 0.87, 33.71], [-11.83, 2.6, 33.26], [-11.83, 4.99, 32.58], [-11.83, 1.27, 31.93], [-0.53, 3.02, 31.49], [-0.53, 6.06, 30.59], [-11.83, 4.31, 30.15], [-11.83, 1.94, 29.5], [-11.83, 5.63, 28.81], [-0.54, 3.91, 28.39], [-0.55, 0.87, 27.52], [-11.84, 2.65, 27.13], [-11.8, 4.99, 26.32], [-11.86, 1.35, 25.91], [-0.52, 2.98, 25.4], [-3.76, 5.87, 36.64], [-2.15, 4.37, 36.14], [-2.15, 1.94, 35.85], [-2.15, 5.71, 34.95], [-3.76, 3.9, 34.54], [-3.76, 0.87, 33.71], [-2.15, 2.6, 33.26], [-2.15, 4.99, 32.58], [-2.15, 1.27, 31.93], [-3.76, 3.02, 31.49], [-3.76, 6.06, 30.59], [-2.15, 4.31, 30.16], [-2.15, 1.95, 29.5], [-2.15, 5.64, 28.81], [-3.76, 3.91, 28.39], [-3.75, 0.87, 27.52], [-2.15, 2.67, 27.07], [-2.15, 5.03, 26.33], [-2.15, 1.37, 25.8], [-3.77, 2.99, 25.4], [-6.99, 5.87, 36.64], [-5.38, 4.37, 36.14], [-5.38, 1.94, 35.85], [-5.38, 5.71, 34.95], [-6.99, 3.9, 34.54], [-6.99, 0.87, 33.71], [-5.38, 2.6, 33.26], [-5.37, 4.99, 32.58], [-5.37, 1.27, 31.93], [-6.99, 3.02, 31.49], [-6.99, 6.06, 30.59], [-5.38, 4.31, 30.15], [-5.37, 1.94, 29.5], [-5.37, 5.63, 28.81], [-6.99, 3.9, 28.37], [-6.98, 0.84, 27.53], [-5.36, 2.65, 27.13], [-5.4, 4.99, 26.32], [-5.35, 1.35, 25.91], [-6.97, 2.82, 25.44], [-10.22, 5.87, 36.64], [-8.6, 4.37, 36.14], [-8.6, 1.94, 35.85], [-8.6, 5.71, 34.95], [-10.22, 3.9, 34.54], [-10.22, 0.87, 33.71], [-8.6, 2.6, 33.26], [-8.6, 4.99, 32.58], [-8.6, 1.27, 31.93], [-10.22, 3.02, 31.49], [-10.22, 6.06, 30.59], [-8.6, 4.31, 30.15], [-8.6, 1.94, 29.49], [-8.6, 5.63, 28.8], [-10.21, 3.9, 28.37], [-10.23, 0.83, 27.53], [-8.6, 2.65, 27.11], [-8.6, 4.98, 26.12], [-8.6, 1.3, 25.94], [-10.23, 2.82, 25.44]], "relaxed_positions_A": [[-8.61, 5.62, 7.29], [-6.46, 4.4, 6.56], [-6.46, 3.06, 8.82], [-8.61, 1.53, 8.93], [-8.61, 6.07, 11.08], [-6.45, 4.55, 11.03], [-6.45, 3.04, 13.2], [-8.61, 1.52, 13.2], [-8.61, 0.0, 15.35], [-6.45, 4.56, 15.35], [-6.45, 3.04, 17.5], [-8.61, 1.52, 17.5], [-8.6, 6.05, 19.64], [-6.43, 4.57, 19.63], [-6.34, 3.06, 21.79], [-8.6, 1.71, 21.63], [-8.6, 0.71, 23.97], [-6.54, 4.95, 23.73], [-4.31, 5.62, 7.29], [-2.15, 4.4, 6.56], [-2.15, 3.06, 8.82], [-4.31, 1.53, 8.93], [-4.3, 6.07, 11.08], [-2.15, 4.55, 11.03], [-2.15, 3.04, 13.2], [-4.3, 1.52, 13.2], [-4.3, 0.0, 15.35], [-2.15, 4.56, 15.35], [-2.15, 3.04, 17.5], [-4.3, 1.52, 17.5], [-4.32, 0.03, 19.69], [-2.15, 4.6, 19.57], [-2.15, 2.73, 21.37], [-4.3, 1.41, 21.96], [-3.84, 0.34, 24.65], [-2.15, 4.39, 23.48], [-0.01, 5.62, 7.29], [-10.76, 4.4, 6.56], [-10.76, 3.06, 8.82], [-0.0, 1.53, 8.93], [-12.91, 6.07, 11.08], [-10.76, 4.55, 11.03], [-10.76, 3.04, 13.2], [0.0, 1.52, 13.2], [0.0, 0.0, 15.35], [-10.76, 4.56, 15.35], [-10.76, 3.04, 17.5], [0.0, 1.52, 17.5], [-12.89, 0.03, 19.69], [-10.78, 4.57, 19.63], [-10.87, 3.06, 21.79], [-12.91, 1.41, 21.96], [-0.46, 0.34, 24.65], [-10.67, 4.95, 23.73], [-0.54, 5.88, 36.68], [-11.83, 4.39, 36.19], [-11.83, 1.96, 35.89], [-11.83, 5.73, 35.0], [-0.53, 3.91, 34.58], [-0.53, 0.89, 33.75], [-11.83, 2.62, 33.3], [-11.83, 5.01, 32.62], [-11.83, 1.29, 31.97], [-0.53, 3.04, 31.53], [-0.53, 6.08, 30.63], [-11.82, 4.33, 30.19], [-11.83, 1.96, 29.55], [-11.84, 5.65, 28.86], [-0.53, 3.94, 28.42], [-0.55, 0.88, 27.55], [-11.84, 2.66, 27.18], [-11.8, 5.01, 26.35], [-11.85, 1.39, 25.92], [-0.53, 3.03, 25.44], [-3.76, 5.88, 36.68], [-2.15, 4.39, 36.19], [-2.15, 1.96, 35.89], [-2.15, 5.73, 35.0], [-3.76, 3.91, 34.58], [-3.76, 0.89, 33.75], [-2.15, 2.62, 33.3], [-2.15, 5.01, 32.62], [-2.15, 1.29, 31.97], [-3.76, 3.04, 31.53], [-3.76, 6.08, 30.63], [-2.15, 4.33, 30.2], [-2.15, 1.97, 29.54], [-2.15, 5.66, 28.86], [-3.76, 3.94, 28.42], [-3.75, 0.88, 27.55], [-2.15, 2.68, 27.14], [-2.15, 5.05, 26.37], [-2.15, 1.42, 25.84], [-3.76, 3.03, 25.44], [-6.99, 5.88, 36.68], [-5.38, 4.39, 36.19], [-5.38, 1.96, 35.89], [-5.38, 5.73, 35.0], [-6.99, 3.91, 34.58], [-6.99, 0.89, 33.75], [-5.38, 2.62, 33.3], [-5.38, 5.01, 32.62], [-5.37, 1.29, 31.97], [-6.99, 3.04, 31.53], [-6.99, 6.08, 30.63], [-5.38, 4.33, 30.19], [-5.37, 1.96, 29.55], [-5.37, 5.65, 28.86], [-6.99, 3.93, 28.4], [-6.98, 0.84, 27.57], [-5.37, 2.66, 27.18], [-5.41, 5.01, 26.35], [-5.35, 1.39, 25.92], [-6.97, 2.84, 25.48], [-10.22, 5.88, 36.68], [-8.6, 4.39, 36.19], [-8.6, 1.96, 35.89], [-8.6, 5.73, 35.0], [-10.22, 3.91, 34.58], [-10.22, 0.89, 33.75], [-8.6, 2.62, 33.3], [-8.6, 5.01, 32.62], [-8.6, 1.29, 31.97], [-10.22, 3.04, 31.53], [-10.22, 6.08, 30.63], [-8.6, 4.33, 30.18], [-8.6, 1.95, 29.53], [-8.6, 5.64, 28.86], [-10.21, 3.93, 28.4], [-10.22, 0.84, 27.57], [-8.6, 2.66, 27.15], [-8.6, 5.0, 26.16], [-8.6, 1.33, 25.96], [-10.23, 2.84, 25.48]], "largest_force_eV_per_A": 0.015}, "run_times": ["structure search with the learned potential PET-MAD and D3 (134 atoms): 285 s on 16 vCPUs (AMD EPYC).", "r²SCAN+rVV10 potentials and edges of a bulk crystal in our DFT code (2 atoms): 4 s on 16 vCPUs (AMD EPYC).", "HSE06 band edges of a bulk crystal in our DFT code (2 atoms): 26 s on 16 vCPUs (Intel Xeon).", "r²SCAN+rVV10 relaxation of a slab in our DFT code, 7 runs (54 to 134 atoms): 56 to 901 s each on 16 vCPUs (AMD EPYC, Intel Xeon).", "r²SCAN+rVV10 single point of a slab in our DFT code, 3 runs (134 atoms): 206 to 365 s each on 60 vCPUs (Intel Xeon).", "r²SCAN+rVV10 single point of a slab in our DFT code, 4 runs (54 to 80 atoms): 97 to 238 s each on 16 vCPUs (AMD EPYC, Intel Xeon)."]}